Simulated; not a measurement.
{"formula": "FrNaCl2", "space_group": "P4/nmm", "property": "Bader charges", "method": {"name": "r²SCAN+rVV10, with Bader's analysis of the density", "program": "our DFT code", "known_error": "In our tests on over 100 crystals, our DFT code's and VASP's mean charges of an element differed by 0.01 e in the median, and by about 0.3 e at most, in perchlorates, where our DFT code's match a calculation with all the electrons."}, "notes": ["A Bader charge is not an oxidation state: in a salt it's usually smaller, and in an alloy it also counts how the atoms share the space.", "Our own script averages the atoms' charges, and gives any maximum of the density on a bond between two like atoms of a non-metal or metalloid to those atoms.", "The values leave out spin–orbit coupling.", "The remaining notes are on the crystal's structure and ground state.", "Nearly all the compounds of Fr from which the hull is built are copies of like elements' compounds, so a missing competing phase is likelier than usual.", "The gap of a halide in r²SCAN+rVV10 is typically 25 to 35% too narrow, by our tests."], "structure": {"origin_choice": 2, "cell": {"a": 5.131, "c": 9.939}, "sites": [["Fr", "2c", 0.25, 0.25, 0.3047], ["Na", "2c", 0.25, 0.25, 0.9155], ["Cl", "2a", 0.75, 0.25, 0], ["Cl", "2c", 0.25, 0.25, 0.6522]], "relaxed_in": "r²SCAN+rVV10", "starting_structure": "a guess, made by putting other elements into another crystal's structure, with its cell estimated from like compounds, by learned potentials and a fit to DFT's volumes"}, "values": {"mean_charges_e": {"Fr": 0.87, "Na": 0.87, "Cl": -0.87}, "mean_basin_volumes_Å3": {"Fr": 44.6, "Na": 9.0, "Cl": 37.4}}, "ground_state": {"method": "r²SCAN+rVV10", "program": "our DFT code", "energy_above_hull_meV_per_atom": 39, "magnetic_order": "none"}, "run_times": {"this_property": ["Our DFT code, r²SCAN+rVV10 single point with Bader charges (8 atoms, 150 k-points): 23 s on 4 vCPUs (Intel Xeon)."]}}